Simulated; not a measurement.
{"formula": "MnRu4Al3", "space_group": "P4/mmm", "property": "altermagnetism and spin splitting", "method": {"name": "r²SCAN", "program": "dft", "known_error": "Its classing of a given order agreed with a second analysis for all 137 antiferromagnets in our tests, so it is as sure as the calculated order and structure."}, "notes": ["In the calculated order, spins are opposed in half of the Mn–Mn pairs at 4.21 Å and in 2/3 at 5.95 Å. The real crystal's pattern can be another.", "The remaining notes are on the crystal's structure and ground state.", "r²SCAN can give a metal moments that are too large, or that the real one lacks, and can choose the wrong order."], "structure": {"cell": {"a": 4.207, "c": 5.962}, "sites": [["Mn", "1a", 0, 0, 0], ["Ru", "4i", 0, 0.5, 0.2486], ["Al", "1b", 0, 0, 0.5], ["Al", "1c", 0.5, 0.5, 0], ["Al", "1d", 0.5, 0.5, 0.5]], "relaxed_in": "r²SCAN", "starting_structure": "a guess, made by putting other elements into another crystal's structure, and relaxing or resizing it with learned potentials"}, "values": {"is_altermagnet": false, "largest_spin_moment_within_a_sphere_μB": 2.98}, "ground_state": {"method": "r²SCAN", "program": "dft", "energy_above_hull_meV_per_atom": 0, "magnetic_order": "antiferromagnetic"}, "notes_on_the_results": {"notes": ["It isn't an altermagnet, since a translation takes one spin's atoms to the other's, which makes the two spins' bands the same at every k-point. None of the orders that were searched is one."]}}